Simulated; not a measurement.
{"property": "nucleation of a metal on a surface: a small cluster, flat against heaped", "metal": "Al", "atoms": 6, "substrate": "Pt(111)", "series": ["Al clusters on Pt(111), by the number of atoms", "Clusters of 6 atoms on Pt(111), by the metal", "Clusters of 6 Al atoms, by the substrate"], "slab": "The slab was cut from the bulk crystal, and its lowest 32 atoms are held. Its cell has 64 atoms.", "method": "Plane-wave PAW DFT, with a dipole correction, a 3×3 k-mesh and 0.15 eV of Gaussian smearing, from which the energies are extrapolated to none. r²SCAN+rVV10 (cutoff 570 eV) chose the structures. RPBE (420 eV) and PBEsol (420 eV) relaxed those again wherever they give a value, with no wider search. Each of these has its own lattice constant. In the DFT code each final energy had a search for lower electronic states with collinear spins, which doesn't try every magnetic order. There is no spin–orbit, zero-point or thermal term, and no vibrations were calculated. The free atom is in each method's lowest state, which needn't be the real atom's.", "search": "The learned potentials PET-MAD-S v1.6.0 and PET-OMat-S v1.0.0 (with D3) relaxed 200 random, grown and altered starts, and any that split or came within 4.3 Å of its periodic image was dropped. r²SCAN+rVV10 at 450 eV on a 2×2 k-mesh shifted off Γ began to relax 15 of their low structures, and went on with 8, of which 4 had the full settings. A potential also chose some of the relaxations' steps, but every structure here ends on DFT's own forces (at most 0.06 eV/Å, or 0.08 in the other relaxed methods).", "definitions": "A cluster is heaped if an atom sits on top of others, or stands over 1.2 Å above one and clearly further from the slab, so an upright one counts. Any other is called flat, and can be tilted, puckered or even three-dimensional. Either may be a saddle. One under which a bond of the slab has parted counts apart, as reacted. Reactions, alloying and defects weren't searched for. But for their difference, the energies are of the lower of flat and heaped, and a positive binding is a gain.", "known_errors": "This method missed our own marks against measurements. In r²SCAN+rVV10, dimers' binding on metals had a median error of 47% (0.09 eV; always guessing the measured median gives 34%), too strong in 6 of 14, with the right sign in 10 of 11 changes over 0.1 eV. Lone atoms' binding, nearly all on metals, had a median error of 26% (0.53 eV; always guessing the measured median gives 15%), too strong in 21 of 26, with the right sign in 48 of 62 changes over 0.1 eV. Whether the flat cluster of six is the lower gave the observed wetting in 50 of 59 pairs, and wrongly said 'wets' in 9 and 'does not wet' in 0, while guessing that metals alone are wetted gets 50. No nitride, silica or passivated face was among these. A search of twice the effort from another seed, on 25 random pairs of this sort, ended over 0.1 eV lower for 8 of 129 structures and as much higher for 1 (by at most 1.2 eV, or 11% of that one's binding against free atoms). It found 6 forms that the first hadn't, and missed 3. With a denser mesh (and a metal one layer thicker) or a wider sheet, the binding per atom of 12 clusters of four against free atoms moved by at most 0.09 eV (2%). Heaped less flat moved by at most 0.11 eV (10% of its mean size), but for one case whose new search missed the lowest heap, by 2.0 eV.", "doubts": ["Some of these results are doubtful; see the notes after them."], "energies_eV": {"heaped less flat, for the whole cluster (positive if flat is lower)": {"r²SCAN+rVV10": 1.84, "RPBE": 1.39, "PBEsol": 1.73}, "binding per atom, against lone adatoms": {"r²SCAN+rVV10": -0.17, "RPBE": -0.14, "PBEsol": -0.14}, "binding of the last atom, against a lone adatom": {"r²SCAN+rVV10": -0.29, "RPBE": -0.27, "PBEsol": -0.26}, "energy per atom over the bulk metal": {"r²SCAN+rVV10": -1.37, "RPBE": -1.12, "PBEsol": -1.23}, "binding per atom, against free atoms": {"r²SCAN+rVV10": 5.11, "RPBE": 4.28, "PBEsol": 5.04}, "binding against two clusters, of 4 and 2 atoms": {"r²SCAN+rVV10": -0.4, "RPBE": -0.38, "PBEsol": -0.36}, "binding against two clusters, of 3 and 3 atoms": {"r²SCAN+rVV10": -0.45, "RPBE": -0.45, "PBEsol": -0.44}}, "agreement_on_the_sign": {"heaped less flat, for the whole cluster (positive if flat is lower)": "all 3 methods agree", "binding per atom, against lone adatoms": "all 3 methods agree"}, "reacted_over_the_lowest_intact_in_r²SCAN+rVV10_eV": -1.55, "structures_in_r²SCAN+rVV10": {"surface_cell_ang": [[11.1, 0.0], [5.55, 9.62]], "flat": {"shape": "planar", "raised_atoms": 0, "distances_between_neighbours_ang": [2.77, 2.81, 2.81, 2.82, 2.83, 2.85], "each_atom's_nearest_in_the_slab_ang": ["Pt 2.40, Pt 2.42, Pt 2.47", "Pt 2.42, Pt 2.48, Pt 2.49", "Pt 2.40, Pt 2.46, Pt 2.46", "Pt 2.40, Pt 2.46, Pt 2.47", "Pt 2.47, Pt 2.48, Pt 2.50", "Pt 2.42, Pt 2.47, Pt 2.48"], "heights_over_the_clean_slab's_highest_atom_but_H_ang": [1.91, 1.94, 1.9, 1.91, 1.96, 1.94], "largest_move_of_a_slab_atom_but_H_ang": 0.15, "bader_charge_e": 8.27, "atoms'_Hirshfeld_moments_muB": [0.0, 0.0, 0.0, 0.0, 0.0, 0.0], "moment_of_the_cell_muB": 5.4, "work_function_eV": 4.44, "binding_within_the_cluster_lifted_off_and_frozen_eV": 8.55, "binding_of_that_frozen_cluster_to_the_slab_eV": 22.12, "distance_to_its_periodic_image_ang": 4.8, "atoms_from_its_middle_ang": ["Al 3.69 0.03 -0.02", "Al -0.46 -2.46 0.02", "Al -0.42 2.43 -0.03", "Al -3.27 2.43 -0.02", "Al -1.85 -0.01 0.03", "Al 2.31 -2.42 0.01"], "nearest_slab_atoms_ang": ["Pt 0.97 3.25 -1.80", "Pt -4.69 3.22 -1.78", "Pt 5.09 0.82 -1.79", "Pt -0.50 -4.06 -1.80", "Pt 2.30 0.85 -1.82", "Pt 2.30 -4.04 -1.79", "Pt -0.42 0.79 -1.86", "Pt -1.85 3.28 -1.85", "Pt -3.31 0.75 -1.82", "Pt 3.74 -1.63 -1.84", "Pt -1.91 -1.65 -1.82", "Pt 0.92 -1.59 -1.87"]}, "heaped": {"shape": "three-dimensional", "raised_atoms": 1, "distances_between_neighbours_ang": [2.61, 2.61, 2.61, 2.87, 2.88, 3.0, 3.01, 3.01], "each_atom's_nearest_in_the_slab_ang": ["Pt 2.43, Pt 2.48, Pt 2.53", "Pt 2.37, Pt 2.52, Pt 2.52", "Pt 2.43, Pt 2.48, Pt 2.54", "Pt 2.38, Pt 2.41, Pt 2.50", "Pt 2.38, Pt 2.41, Pt 2.50", "Pt 4.13"], "heights_over_the_clean_slab's_highest_atom_but_H_ang": [1.98, 1.95, 1.99, 1.88, 1.88, 3.92], "largest_move_of_a_slab_atom_but_H_ang": 0.14, "bader_charge_e": 6.73, "atoms'_Hirshfeld_moments_muB": [0.0, 0.0, 0.0, 0.0, 0.0, 0.4], "moment_of_the_cell_muB": 3.5, "work_function_eV": 4.53, "binding_within_the_cluster_lifted_off_and_frozen_eV": 9.57, "binding_of_that_frozen_cluster_to_the_slab_eV": 19.27, "distance_to_its_periodic_image_ang": 5.2, "atoms_from_its_middle_ang": ["Al 0.52 1.43 -0.28", "Al -2.49 1.44 -0.32", "Al -0.99 -1.16 -0.28", "Al 3.38 1.27 -0.39", "Al 0.59 -3.57 -0.39", "Al -1.02 0.59 1.66"], "nearest_slab_atoms_ang": ["Pt -3.74 2.16 -2.20", "Pt 0.47 -5.12 -2.19", "Pt 4.67 2.15 -2.19", "Pt 3.27 -0.33 -2.18", "Pt 1.92 -2.67 -2.18", "Pt 1.88 2.19 -2.15", "Pt -0.96 -2.72 -2.15", "Pt -2.37 -0.29 -2.15", "Pt -0.93 2.19 -2.15", "Pt 0.49 -0.28 -2.14"]}, "reacted": {"shape": "three-dimensional", "distances_between_neighbours_ang": [2.71, 2.78, 2.86, 3.03, 3.29], "each_atom's_nearest_in_the_slab_ang": ["Pt 2.54, Pt 2.55, Pt 2.58, Pt 2.63, Pt 2.66, Pt 2.70", "Pt 2.35, Pt 2.43, Pt 2.51", "Pt 2.41, Pt 2.43, Pt 2.57, Pt 2.57", "Pt 2.41, Pt 2.45, Pt 2.50, Pt 2.58", "Pt 2.38, Pt 2.42, Pt 2.52", "Pt 2.42, Pt 2.45, Pt 2.49, Pt 2.64"], "heights_over_the_clean_slab's_highest_atom_but_H_ang": [-0.19, 1.97, 1.92, 1.95, 1.87, 1.92], "slab_bonds_parted": {"Pt–Pt": 5}, "largest_move_of_a_slab_atom_but_H_ang": 2.36, "bader_charge_e": 10.28, "atoms'_Hirshfeld_moments_muB": [0.0, 0.0, 0.0, 0.0, 0.0, 0.0], "moment_of_the_cell_muB": 0.0, "work_function_eV": 4.57, "distance_to_its_periodic_image_ang": 5.6, "atoms_from_its_middle_ang": ["Al 1.92 -0.47 -1.76", "Al 2.03 -2.20 0.40", "Al -1.15 1.11 0.35", "Al 1.87 2.42 0.38", "Al -3.86 1.05 0.29", "Al -0.81 -1.91 0.34"], "nearest_slab_atoms_ang": ["Pt 3.28 -2.93 -1.45", "Pt -5.17 1.90 -1.50", "Pt 3.25 1.82 -1.50", "Pt -2.38 1.95 -1.54", "Pt -0.99 -0.52 -1.63", "Pt -3.75 -0.61 -1.47", "Pt 1.01 -0.01 0.56", "Pt 0.41 1.92 -1.53", "Pt 0.50 -2.97 -1.43", "Pt -2.32 -2.97 -1.32", "Pt 1.86 4.28 -1.30", "Pt 1.84 1.05 -3.81", "Pt 3.22 -1.34 -3.80", "Pt 0.48 -1.34 -3.79", "Pt 4.61 -0.54 -1.58"]}}, "lone_adatom": {"binding_against_the_free_atom_eV": {"r²SCAN+rVV10": 5.28, "RPBE": 4.42, "PBEsol": 5.18}, "in_r²SCAN+rVV10": {"each_atom's_nearest_in_the_slab_ang": ["Pt 2.39, Pt 2.39, Pt 2.39"], "heights_over_the_clean_slab's_highest_atom_but_H_ang": [1.77], "largest_move_of_a_slab_atom_but_H_ang": 0.11, "bader_charge_e": 1.56, "atoms'_Hirshfeld_moments_muB": [0.0], "moment_of_the_cell_muB": 0.0, "work_function_eV": 5.27}}, "free_atom's_unpaired_electrons": {"r²SCAN+rVV10": 1.0, "RPBE": 1.0, "PBEsol": 1.0}, "bulk_metal_cohesive_energy_eV": {"r²SCAN+rVV10": 3.74, "RPBE": 3.16, "PBEsol": 3.81}, "clean_slab_in_r²SCAN+rVV10": {"work_function_eV": 5.83}, "other_runs": "Those of the lone adatom, the clean slab and the other references are in this pair's record of two atoms, and each smaller cluster's in its own.", "notes_on_the_results": {"doubts": ["With 4 Al a learned potential gave a lower structure that came too near its periodic image, such as an endless chain, so a larger cell may hold a lower and longer shape.", "With 4 and 6 Al a reacted structure lies lower in r²SCAN+rVV10, so the intact ones that the energies use are only metastable.", "The program questioned the state or energy of the lone adatom in r²SCAN+rVV10 (unconfirmed_nonmagnetic_state), the flat cluster of 5 in r²SCAN+rVV10 (unconfirmed_nonmagnetic_state), the heaped cluster of 5 in r²SCAN+rVV10 (unconfirmed_state) and the clean slab in r²SCAN+rVV10 (unconfirmed_nonmagnetic_state)."]}, "run_times": ["search for a cluster's structures on the learned potential PET-MAD-S v1.6.0 (70 atoms): 439 s on 8 vCPUs (Intel Xeon).", "search for a cluster's structures on the learned potential PET-OMat-S v1.0.0 (70 atoms): 219 s on 8 vCPUs (Intel Xeon).", "r²SCAN+rVV10 points of a first look at a cluster (first steps chosen on PET-MAD-S v1.6.0, corrected to them), in the DFT code, 7 runs (70 atoms): 95 to 194 s each on 8 vCPUs (AMD EPYC, AMD EPYC 9755, Intel Xeon).", "r²SCAN+rVV10 points of a first look at a cluster (first steps chosen on PET-OMat-S v1.0.0, corrected to them), in the DFT code, 8 runs (70 atoms): 101 to 209 s each on 8 vCPUs (AMD EPYC 9755, Intel Xeon).", "r²SCAN+rVV10 points that relax a cluster (first steps chosen on PET-OMat-S v1.0.0, corrected to them), in the DFT code, 3 runs (70 atoms): 160 to 524 s each on 8 vCPUs (AMD EPYC 9755, Intel Xeon).", "r²SCAN+rVV10 points that relax a cluster, with the search for lower states (first steps chosen on PET-MAD-S v1.6.0, corrected to them), in the DFT code, 3 runs (70 atoms): 3,237 to 3,560 s each on 16 vCPUs (Intel Xeon).", "r²SCAN+rVV10 points that relax a cluster, with the search for lower states (first steps chosen on PET-OMat-S v1.0.0, corrected to them), in the DFT code (70 atoms): 4,587 s on 16 vCPUs (Intel Xeon).", "RPBE points that relax a cluster, with the search for lower states (first steps chosen on PET-MAD-S v1.6.0, corrected to them), in the DFT code, 2 runs (70 atoms): 420 to 654 s each on 16 vCPUs (AMD EPYC, Intel Xeon).", "PBEsol points that relax a cluster, with the search for lower states (first steps chosen on PET-MAD-S v1.6.0, corrected to them), in the DFT code, 2 runs (70 atoms): 345 to 413 s each on 16 vCPUs (AMD EPYC).", "r²SCAN+rVV10 single points of a cluster lifted off its slab, with the search for lower states, in the DFT code, 2 runs (6 atoms): 100 to 639 s each on 8 vCPUs (AMD EPYC 9755)."]}